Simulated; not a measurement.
{"material": "Fd-3m C(100) on I4/mcm AgAuF₄(100)", "family": "junctions of semiconductors and insulators", "design": {"substrate": "AgAuF4", "film": "C", "fit": 1}, "method": "One abrupt interface between two stoichiometric slabs in vacuum, at 0 K, with the film strained to the substrate. Indices are on the axes of each space group's standard setting. Each crystal was relaxed beforehand in r²SCAN+rVV10 in VASP. The learned potential PET-MAD ranked its faces and endings, and with D3 chose the arrangement, and but for magnetic metals and some other magnets set the film's thinning and inner displacements and each slab's far face, which DFT holds as they are. r²SCAN+rVV10 in our DFT code (PAW, 480 eV, dipole correction) relaxed up to 6 Å on each side of the interface, and the same atoms of each slab alone, for up to three pairs of endings. The values are those of the pair with the highest work of separation less the cost of its two cuts, which is the potential's less what the bare slabs gain in DFT. A bare slab of diamond, Si, Ge or SiC is then run again, as a single point, from parallel and opposed spins on its atoms that lack a fourth neighbour. If that lowers it by over 0.02 J/m², the joined cell is run from the same start. The bare slab is also started with 2 µB on any atom that has only two neighbours, and relaxed from that. A cell that spin lowers by over 0.005 J/m², and leaves with a force of over 0.3 eV/Å, is relaxed again with it, and each cell's lowest state counts. That is done for the first pair of endings, and for any other that trails it by less than the first's bare slabs gain plus 0.15 J/m², and their ranking then counts each joined cell's gain too. Band edges are those of the unstrained bulk crystals in HSE06, plus any spin–orbit shift, lined up by the atoms' potentials in each slab's middle, and followed to the interface along any field there. The spin–orbit shifts of AgAuF₄ are from r²SCAN in VASP.", "check_against_measurements": {"summary": "The valence offsets were compared with published measurements on 103 pairs, whatever face was measured, and the conduction offsets on 40, many of them derived from measured gaps. They were 0.91 and 0.93 eV off (root mean square). Half of the valence offsets were within 0.38 eV, but 19 missed by over 1 eV, and the worst by 3.9 eV. Sorted afterwards, those with a face that is said to be made neutral by a partly filled plane, or with a warning of a field, did no better than predicting no change, and those with a gap of over 6 eV were about 1.2 eV off. The work and the dipole are unchecked. About a fifth of the library was added after this comparison: most of its magnets, ordered alloys and semimetals, every crystal of over 24 atoms, and those with Pr, Nd or a noble gas.", "properties": {"valence offset": {"bar": "missed, with a mean error in a change of 0.92 eV, against a bar of 0.35 and 1.76 for predicting no change", "least_change_taken_as_resolved": "0.95 eV"}, "conduction offset": {"bar": "missed, with a mean error in a change of 0.70 eV, against a bar of 0.35 and 1.42 for predicting no change", "least_change_taken_as_resolved": "0.95 eV"}}}, "known_limit": "Our DFT code often warns that a k-mesh, which is shifted off Γ, lacks the crystal's symmetry. For 107 bulk crystals with that warning, the HSE06 gaps were within 0.1 eV of VASP's. Its effect on the slabs is untested.", "warnings": ["Nothing tests how far the two crystals would react in time, or whether this interface could be grown. Other faces, endings or oxygen contents can give very different values."], "caution": "Some of these results are doubtful; see the notes after them.", "substrate": {"formula": "AgAuF4", "space_group": "I4/mcm", "lattice_lengths_A": [5.623, 5.623, 10.803], "face": "(100)", "cells_in_the_ending": 1, "outer_planes_before_relaxing": "F₄, Ag₂Au₂ at 1.0 Å, F₄ at 2.0 Å, F₄ at 2.8 Å", "on_the_relaxed_bare_face": "each element's outermost atom lies at a depth of 0.0 Å for F, 0.9 Å for Au and 1.0 Å for Ag", "hse06_gap_eV": 2.3, "r2scan_rvv10_gap_without_spin_orbit_coupling_eV": 1.03, "spin_orbit_coupling_included": true, "bare_ionisation_energy_eV": 7.97, "bare_electron_affinity_eV": 5.67}, "film": {"formula": "C", "space_group": "Fd-3m", "lattice_lengths_A": [3.559, 3.559, 3.559], "face": "(100)", "cells_in_the_ending": 1, "outer_planes_before_relaxing": "C, C at 0.9 Å, C at 1.8 Å, C at 2.7 Å", "note": "The lattice lengths are the unstrained crystal's, and the bare levels the strained film's.", "hse06_gap_eV": 5.3, "r2scan_rvv10_gap_without_spin_orbit_coupling_eV": 4.34, "spin_orbit_coupling_included": false, "bare_ionisation_energy_eV": null, "bare_electron_affinity_eV": null}, "fit": "10 cells of C(100) on 1 of AgAuF₄(100), with [01-3] along [010], in 60.7 Å² and 276 atoms; the film is strained by −0.1% and −4.0% in the plane and +0.5% along its normal", "values": {"valence_offset_eV": -0.14, "conduction_offset_eV": 2.86, "work_of_separation_J_per_m2": null, "shortest_distance_across_A": 1.36, "interface_dipole_eV": null, "alignment": "between types I and II, as the two valence edges are nearly level"}, "standard_errors": {}, "definitions": {"valence_offset_eV": "The film's valence edge less the substrate's.", "conduction_offset_eV": "The film's conduction edge less the substrate's.", "work_of_separation_J_per_m2": "The energy to part the interface into two relaxed slabs, with the film still strained.", "shortest_distance_across_A": "The shortest distance between an atom of the substrate and one of the film.", "interface_dipole_eV": "How far joining raises the film's levels against the substrate's, from where a common vacuum level puts them."}, "search": ["AgAuF₄ ends, before relaxing and in one cell of its face, in F₄, Ag₂Au₂ at 1.0 Å, F₄ at 2.0 Å, F₄ at 2.8 Å", "C ends, before relaxing and in one cell of its face, in C, C at 0.9 Å, C at 1.8 Å, C at 2.7 Å", "the far face of C, away from the interface, is capped with hydrogen, which the count of atoms includes"], "other_endings": [], "bonding": "shortest distance across 1.36 Å (C–F, the film's atom first); contacts within 1.17 times their covalent radii and 0.7 Å of both atoms' shortest: C–F 6.6 per nm² at 1.36–1.38 Å, C–Au 4.9 per nm² at 2.02–2.06 Å, C–Ag 6.6 per nm² at 2.08–2.16 Å", "structure": {"cell_A": [[5.623, 0.0, 0.0], [0.0, 10.803, 0.0], [0.0, 0.0, 50.4]], "symbols": "F F F F Ag Ag Au Au F F F F F F F F Ag Ag Au Au F F F F F F F F Ag Ag Au Au F F F F F F F F Ag Ag Au Au F F F F F F F F Ag Ag Au Au F F F F F F F F Ag Ag Au Au F F F F F F F F Ag Ag Au Au F F F F F F F F Ag Ag Au Au F F F F C C C C C C C C C C C C C C C C H H C C C C C C C C C C C C C C C C H H C C C C C C C C C C C C C C C C H H C C C C C C C C C C C C C C C C H H C C C C C C C C C C C C C C C C H H C C C C C C C C C C C C C C C C H H C C C C C C C C C C C C C C C C H H C C C C C C C C C C C C C C C C H H C C C C C C C C C C C C C C C C H H C C C C C C C C C C C C C C C C H H", "substrate_atoms": 96, "positions_from_the_learned_potential_A": [[1.2, 6.76, 6.63], [4.45, 9.42, 6.63], [1.19, 4.03, 6.63], [4.43, 1.35, 6.63], [2.81, 2.69, 7.6], [2.81, 8.1, 7.61], [0.16, 5.4, 7.52], [5.47, 10.8, 7.52], [4.7, 4.04, 8.43], [0.91, 1.36, 8.43], [4.72, 6.76, 8.43], [0.93, 9.44, 8.44], [3.75, 1.38, 9.49], [1.87, 4.01, 9.49], [3.76, 9.42, 9.49], [1.87, 6.78, 9.49], [0.0, 8.1, 10.4], [5.62, 2.7, 10.4], [2.78, 10.8, 10.45], [2.85, 5.4, 10.45], [1.8, 9.42, 11.42], [3.82, 6.78, 11.42], [1.8, 1.38, 11.42], [3.82, 4.02, 11.42], [0.98, 6.78, 12.32], [4.64, 9.42, 12.32], [0.98, 4.02, 12.32], [4.64, 1.38, 12.32], [2.81, 2.7, 13.31], [2.81, 8.1, 13.31], [5.62, 5.4, 13.31], [5.62, 0.0, 13.31], [4.64, 4.02, 14.29], [0.98, 1.38, 14.29], [4.64, 6.78, 14.29], [0.98, 9.42, 14.29], [3.79, 1.38, 15.13], [1.83, 4.02, 15.13], [3.79, 9.42, 15.13], [1.83, 6.78, 15.13], [5.62, 8.1, 16.12], [5.62, 2.7, 16.12], [2.81, 0.0, 16.12], [2.81, 5.4, 16.12], [1.83, 9.42, 17.1], [3.79, 6.78, 17.1], [1.83, 1.38, 17.1], [3.79, 4.02, 17.1], [0.98, 6.78, 17.95], [4.64, 9.42, 17.95], [0.98, 4.02, 17.95], [4.64, 1.38, 17.95], [2.81, 2.7, 18.93], [2.81, 8.1, 18.93], [5.62, 5.4, 18.93], [5.62, 0.0, 18.93], [4.64, 4.02, 19.91], [0.98, 1.38, 19.91], [4.64, 6.78, 19.91], [0.98, 9.42, 19.91], [3.79, 1.38, 20.76], [1.83, 4.02, 20.76], [3.79, 9.42, 20.76], [1.83, 6.78, 20.76], [5.62, 8.1, 21.74], [5.62, 2.7, 21.74], [2.81, 0.0, 21.74], [2.81, 5.4, 21.74], [1.83, 9.42, 22.72], [3.79, 6.78, 22.72], [1.83, 1.38, 22.72], [3.79, 4.02, 22.72], [0.98, 6.75, 23.68], [4.87, 9.54, 23.42], [0.72, 4.07, 23.72], [4.8, 1.44, 23.62], [2.79, 2.68, 24.74], [2.64, 8.03, 24.6], [5.46, 5.52, 24.7], [0.08, 0.03, 24.62], [4.19, 4.32, 25.61], [1.08, 1.36, 25.64], [4.68, 7.01, 25.72], [0.86, 9.42, 25.75], [4.08, 1.7, 26.51], [1.02, 4.0, 26.47], [3.57, 9.8, 25.59], [1.78, 6.82, 26.5], [5.6, 8.21, 27.6], [5.43, 2.77, 27.83], [4.04, 10.51, 27.45], [1.31, 5.4, 27.92], [2.84, 8.4, 28.16], [4.03, 5.37, 28.1], [1.64, 0.79, 28.19], [2.85, 3.09, 28.19], [4.59, 6.39, 42.73], [3.4, 6.81, 41.89], [3.97, 7.89, 40.99], [5.09, 7.35, 40.1], [4.53, 6.27, 39.21], [3.4, 6.81, 38.32], [3.97, 7.89, 37.42], [5.09, 7.35, 36.53], [4.53, 6.27, 35.63], [3.4, 6.81, 34.74], [3.97, 7.89, 33.84], [5.09, 7.36, 32.96], [4.54, 6.26, 32.08], [3.41, 6.81, 31.25], [3.92, 7.84, 30.28], [4.95, 7.08, 29.51], [4.49, 6.06, 43.77], [4.98, 7.33, 42.96], [0.09, 8.55, 42.73], [4.53, 8.97, 41.89], [5.09, 10.05, 40.99], [0.59, 9.51, 40.1], [0.03, 8.43, 39.21], [4.53, 8.97, 38.32], [5.09, 10.05, 37.42], [0.59, 9.51, 36.53], [0.03, 8.43, 35.63], [4.53, 8.97, 34.74], [5.09, 10.05, 33.84], [0.6, 9.52, 32.96], [0.0, 8.46, 32.06], [4.49, 8.98, 31.11], [5.14, 10.09, 30.18], [0.52, 9.39, 29.37], [5.61, 8.22, 43.77], [0.48, 9.49, 42.96], [2.34, 7.47, 42.73], [1.15, 7.89, 41.89], [1.72, 8.97, 40.99], [2.84, 8.43, 40.1], [2.28, 7.35, 39.21], [1.15, 7.89, 38.32], [1.72, 8.97, 37.42], [2.84, 8.43, 36.53], [2.28, 7.35, 35.63], [1.15, 7.89, 34.74], [1.72, 8.97, 33.84], [2.84, 8.45, 32.95], [2.26, 7.36, 32.09], [1.09, 7.9, 31.21], [1.66, 8.94, 30.2], [2.6, 8.01, 29.45], [2.24, 7.14, 43.77], [2.73, 8.41, 42.96], [4.59, 0.99, 42.73], [3.4, 1.41, 41.89], [3.97, 2.49, 40.99], [5.09, 1.95, 40.1], [4.53, 0.87, 39.21], [3.4, 1.41, 38.32], [3.97, 2.49, 37.42], [5.09, 1.95, 36.53], [4.53, 0.87, 35.63], [3.4, 1.41, 34.74], [3.97, 2.49, 33.84], [5.09, 1.95, 32.96], [4.55, 0.86, 32.07], [3.41, 1.41, 31.25], [3.93, 2.44, 30.28], [4.94, 1.64, 29.48], [4.49, 0.66, 43.77], [4.98, 1.93, 42.96], [1.22, 10.71, 42.73], [0.03, 0.33, 41.89], [0.59, 1.41, 40.99], [1.72, 0.87, 40.1], [1.15, 10.59, 39.21], [0.03, 0.33, 38.32], [0.59, 1.41, 37.42], [1.72, 0.87, 36.53], [1.15, 10.59, 35.63], [0.03, 0.33, 34.74], [0.59, 1.41, 33.84], [1.71, 0.86, 32.96], [1.18, 10.58, 32.05], [0.1, 0.31, 31.17], [0.6, 1.41, 30.28], [1.9, 1.21, 29.47], [1.11, 10.38, 43.77], [1.61, 0.85, 42.96], [3.47, 9.63, 42.73], [2.28, 10.05, 41.89], [2.84, 0.33, 40.99], [3.97, 10.59, 40.1], [3.4, 9.51, 39.21], [2.28, 10.05, 38.32], [2.84, 0.33, 37.42], [3.97, 10.59, 36.53], [3.4, 9.51, 35.63], [2.28, 10.05, 34.74], [2.84, 0.33, 33.84], [3.97, 10.59, 32.94], [3.39, 9.51, 32.02], [2.3, 10.05, 31.08], [2.91, 0.39, 30.25], [4.22, 0.22, 29.4], [3.36, 9.3, 43.77], [3.86, 10.57, 42.96], [0.09, 3.15, 42.73], [4.53, 3.57, 41.89], [5.09, 4.65, 40.99], [0.59, 4.11, 40.1], [0.03, 3.03, 39.21], [4.53, 3.57, 38.32], [5.09, 4.65, 37.42], [0.59, 4.11, 36.53], [0.03, 3.03, 35.63], [4.53, 3.57, 34.74], [5.09, 4.65, 33.84], [0.6, 4.11, 32.96], [0.0, 3.04, 32.06], [4.51, 3.59, 31.1], [5.16, 4.68, 30.19], [0.62, 4.12, 29.31], [5.61, 2.82, 43.77], [0.48, 4.09, 42.96], [2.34, 2.07, 42.73], [1.15, 2.49, 41.89], [1.72, 3.57, 40.99], [2.84, 3.03, 40.1], [2.28, 1.95, 39.21], [1.15, 2.49, 38.32], [1.72, 3.57, 37.42], [2.84, 3.03, 36.53], [2.28, 1.95, 35.63], [1.15, 2.49, 34.74], [1.72, 3.57, 33.84], [2.84, 3.03, 32.96], [2.26, 1.95, 32.09], [1.1, 2.5, 31.2], [1.67, 3.54, 30.23], [2.63, 2.65, 29.47], [2.24, 1.74, 43.77], [2.73, 3.01, 42.96], [1.22, 5.31, 42.73], [0.03, 5.73, 41.89], [0.59, 6.81, 40.99], [1.72, 6.27, 40.1], [1.15, 5.19, 39.21], [0.03, 5.73, 38.32], [0.59, 6.81, 37.42], [1.72, 6.27, 36.53], [1.15, 5.19, 35.63], [0.03, 5.73, 34.74], [0.59, 6.81, 33.84], [1.72, 6.26, 32.97], [1.17, 5.18, 32.05], [0.08, 5.71, 31.19], [0.58, 6.82, 30.32], [1.85, 6.56, 29.48], [1.11, 4.98, 43.77], [1.61, 6.25, 42.96], [3.47, 4.23, 42.73], [2.28, 4.65, 41.89], [2.84, 5.73, 40.99], [3.97, 5.19, 40.1], [3.4, 4.11, 39.21], [2.28, 4.65, 38.32], [2.84, 5.73, 37.42], [3.97, 5.19, 36.53], [3.4, 4.11, 35.63], [2.28, 4.65, 34.74], [2.84, 5.73, 33.84], [3.97, 5.17, 32.96], [3.41, 4.1, 32.03], [2.31, 4.66, 31.11], [2.88, 5.81, 30.27], [4.21, 5.65, 29.44], [3.36, 3.9, 43.77], [3.86, 5.17, 42.96]], "relaxed_positions_A": [[1.2, 6.76, 6.63], [4.45, 9.42, 6.63], [1.19, 4.03, 6.63], [4.43, 1.35, 6.63], [2.81, 2.69, 7.6], [2.81, 8.1, 7.61], [0.16, 5.4, 7.52], [5.47, 10.8, 7.52], [4.7, 4.04, 8.43], [0.91, 1.36, 8.43], [4.72, 6.76, 8.43], [0.93, 9.44, 8.44], [3.75, 1.38, 9.49], [1.87, 4.01, 9.49], [3.76, 9.42, 9.49], [1.87, 6.78, 9.49], [0.0, 8.1, 10.4], [5.62, 2.7, 10.4], [2.78, 10.8, 10.45], [2.85, 5.4, 10.45], [1.8, 9.42, 11.42], [3.82, 6.78, 11.42], [1.8, 1.38, 11.42], [3.82, 4.02, 11.42], [0.98, 6.78, 12.32], [4.64, 9.42, 12.32], [0.98, 4.02, 12.32], [4.64, 1.38, 12.32], [2.81, 2.7, 13.31], [2.81, 8.1, 13.31], [5.62, 5.4, 13.31], [5.62, 0.0, 13.31], [4.64, 4.02, 14.29], [0.98, 1.38, 14.29], [4.64, 6.78, 14.29], [0.98, 9.42, 14.29], [3.79, 1.38, 15.13], [1.83, 4.02, 15.13], [3.79, 9.42, 15.13], [1.83, 6.78, 15.13], [5.62, 8.1, 16.12], [5.62, 2.7, 16.12], [2.81, 0.0, 16.12], [2.81, 5.4, 16.12], [1.83, 9.42, 17.1], [3.79, 6.78, 17.1], [1.83, 1.38, 17.1], [3.79, 4.02, 17.1], [0.98, 6.78, 17.95], [4.64, 9.42, 17.95], [0.98, 4.02, 17.95], [4.64, 1.38, 17.95], [2.81, 2.7, 18.93], [2.81, 8.1, 18.93], [5.62, 5.4, 18.93], [5.62, 0.0, 18.93], [4.64, 4.02, 19.91], [0.98, 1.38, 19.91], [4.64, 6.78, 19.91], [0.98, 9.42, 19.91], [3.79, 1.38, 20.76], [1.83, 4.02, 20.76], [3.79, 9.42, 20.76], [1.83, 6.78, 20.76], [5.62, 8.1, 21.74], [5.62, 2.7, 21.74], [2.81, 0.0, 21.74], [2.81, 5.4, 21.74], [1.83, 9.42, 22.72], [3.79, 6.78, 22.72], [1.83, 1.38, 22.72], [3.79, 4.02, 22.72], [0.97, 6.84, 23.66], [4.85, 9.3, 23.6], [0.66, 4.2, 23.56], [4.89, 1.23, 23.49], [2.78, 2.68, 24.59], [2.78, 8.08, 24.55], [5.45, 5.6, 24.63], [0.12, -0.1, 24.62], [4.19, 4.36, 25.48], [1.11, 1.3, 25.55], [4.72, 7.05, 25.82], [0.8, 9.31, 25.89], [4.2, 1.72, 26.29], [1.06, 3.92, 26.26], [3.23, 10.17, 25.33], [1.92, 6.65, 26.25], [5.53, 8.17, 27.56], [5.45, 2.76, 27.64], [3.83, 10.55, 27.22], [1.36, 5.38, 27.72], [2.79, 8.38, 27.96], [4.0, 5.19, 27.95], [1.59, 0.75, 28.04], [2.81, 2.99, 27.99], [4.58, 6.36, 42.55], [3.38, 6.78, 41.71], [3.95, 7.86, 40.81], [5.07, 7.32, 39.92], [4.51, 6.24, 39.03], [3.39, 6.78, 38.14], [3.95, 7.86, 37.24], [5.07, 7.32, 36.35], [4.51, 6.24, 35.45], [3.39, 6.78, 34.56], [3.95, 7.86, 33.66], [5.07, 7.32, 32.78], [4.53, 6.23, 31.9], [3.39, 6.78, 31.06], [3.9, 7.81, 30.08], [4.93, 7.05, 29.31], [4.47, 6.04, 43.59], [4.97, 7.3, 42.78], [0.08, 8.52, 42.55], [4.51, 8.94, 41.71], [5.07, 10.02, 40.81], [0.58, 9.48, 39.92], [0.01, 8.4, 39.03], [4.51, 8.94, 38.14], [5.07, 10.02, 37.24], [0.57, 9.48, 36.35], [0.01, 8.4, 35.45], [4.51, 8.94, 34.56], [5.07, 10.02, 33.66], [0.57, 9.48, 32.76], [-0.02, 8.41, 31.87], [4.47, 8.95, 30.92], [5.1, 10.05, 30.0], [0.51, 9.37, 29.19], [5.59, 8.2, 43.59], [0.47, 9.46, 42.78], [2.33, 7.44, 42.55], [1.13, 7.86, 41.71], [1.7, 8.94, 40.81], [2.82, 8.4, 39.92], [2.26, 7.32, 39.03], [1.14, 7.86, 38.14], [1.7, 8.94, 37.24], [2.82, 8.4, 36.35], [2.26, 7.32, 35.45], [1.14, 7.86, 34.56], [1.7, 8.94, 33.66], [2.82, 8.41, 32.77], [2.25, 7.32, 31.9], [1.09, 7.87, 31.02], [1.65, 8.9, 30.03], [2.58, 7.97, 29.25], [2.22, 7.12, 43.59], [2.72, 8.38, 42.78], [4.58, 0.96, 42.55], [3.38, 1.38, 41.71], [3.95, 2.46, 40.81], [5.07, 1.92, 39.92], [4.51, 0.84, 39.03], [3.39, 1.38, 38.14], [3.95, 2.46, 37.24], [5.07, 1.92, 36.35], [4.51, 0.84, 35.45], [3.39, 1.38, 34.56], [3.95, 2.46, 33.66], [5.07, 1.92, 32.77], [4.52, 0.83, 31.89], [3.38, 1.37, 31.06], [3.91, 2.4, 30.09], [4.91, 1.62, 29.29], [4.47, 0.63, 43.59], [4.97, 1.9, 42.78], [1.2, 10.68, 42.55], [0.01, 0.3, 41.71], [0.58, 1.38, 40.81], [1.7, 0.84, 39.92], [1.14, 10.56, 39.03], [0.01, 0.3, 38.14], [0.57, 1.38, 37.24], [1.7, 0.84, 36.35], [1.14, 10.56, 35.45], [0.01, 0.3, 34.56], [0.57, 1.38, 33.66], [1.7, 0.83, 32.78], [1.16, 10.55, 31.86], [0.07, 0.28, 30.99], [0.57, 1.39, 30.11], [1.87, 1.19, 29.31], [1.09, 10.36, 43.59], [1.59, 0.82, 42.78], [3.45, 9.6, 42.55], [2.26, 10.02, 41.71], [2.82, 0.3, 40.81], [3.95, 10.56, 39.92], [3.39, 9.48, 39.03], [2.26, 10.02, 38.14], [2.82, 0.3, 37.24], [3.95, 10.56, 36.35], [3.39, 9.48, 35.45], [2.26, 10.02, 34.56], [2.82, 0.3, 33.66], [3.95, 10.55, 32.76], [3.38, 9.48, 31.83], [2.28, 10.02, 30.9], [2.88, 0.35, 30.06], [4.18, 0.17, 29.17], [3.34, 9.28, 43.59], [3.84, 10.54, 42.78], [0.08, 3.12, 42.55], [4.51, 3.54, 41.71], [5.07, 4.62, 40.81], [0.58, 4.08, 39.92], [0.01, 3.0, 39.03], [4.51, 3.54, 38.14], [5.07, 4.62, 37.24], [0.57, 4.08, 36.35], [0.01, 3.0, 35.45], [4.51, 3.54, 34.56], [5.07, 4.62, 33.66], [0.58, 4.08, 32.77], [-0.01, 3.02, 31.87], [4.49, 3.55, 30.92], [5.12, 4.65, 30.02], [0.6, 4.09, 29.13], [5.59, 2.79, 43.59], [0.47, 4.06, 42.78], [2.33, 2.04, 42.55], [1.13, 2.46, 41.71], [1.7, 3.54, 40.81], [2.82, 3.0, 39.92], [2.26, 1.92, 39.03], [1.14, 2.46, 38.14], [1.7, 3.54, 37.24], [2.82, 3.0, 36.35], [2.26, 1.92, 35.45], [1.14, 2.46, 34.56], [1.7, 3.54, 33.66], [2.82, 3.01, 32.77], [2.25, 1.92, 31.9], [1.09, 2.48, 31.01], [1.66, 3.52, 30.05], [2.61, 2.61, 29.28], [2.22, 1.71, 43.59], [2.72, 2.98, 42.78], [1.2, 5.28, 42.55], [0.01, 5.7, 41.71], [0.58, 6.78, 40.81], [1.7, 6.24, 39.92], [1.14, 5.16, 39.03], [0.01, 5.7, 38.14], [0.57, 6.78, 37.24], [1.7, 6.24, 36.35], [1.14, 5.16, 35.45], [0.01, 5.7, 34.56], [0.57, 6.78, 33.66], [1.7, 6.24, 32.78], [1.16, 5.15, 31.87], [0.07, 5.68, 31.01], [0.58, 6.78, 30.13], [1.85, 6.53, 29.3], [1.09, 4.96, 43.59], [1.59, 6.22, 42.78], [3.45, 4.2, 42.55], [2.26, 4.62, 41.71], [2.82, 5.7, 40.81], [3.95, 5.16, 39.92], [3.39, 4.08, 39.03], [2.26, 4.62, 38.14], [2.82, 5.7, 37.24], [3.95, 5.16, 36.35], [3.39, 4.08, 35.45], [2.26, 4.62, 34.56], [2.82, 5.7, 33.66], [3.95, 5.16, 32.77], [3.39, 4.08, 31.84], [2.29, 4.62, 30.93], [2.88, 5.76, 30.09], [4.19, 5.59, 29.24], [3.34, 3.87, 43.59], [3.84, 5.14, 42.78]], "largest_force_eV_per_A": 0.217}, "spins_of_the_dangling_bonds": ["from a start with 2 µB on any atom with only two neighbours, and in our DFT code's spheres, the 10 atoms with dangling bonds on C's joining face keep 0.17 to 0.64 µB, of both signs, when it's bare, and 0.00 to 0.31 µB, of both signs, in the joined cell, which started with opposed spins", "spin on the dangling bonds of its joining face lowers C's bare slab by 0.19 J/m², once it's relaxed again", "starting the dangling bonds with spin lowers the joined cell by 0.10 J/m², once it's relaxed again"], "notes_on_the_results": {"warnings": ["Alone, the slab of C has states deep in its gap, as a face that isn't fully reconstructed does. Its bare levels, the dipole and the work may therefore be far from a real surface's, and so may the line-up where the crystals hardly bond.", "The joined cell has rearranged, moving an atom of F in AgAuF₄ by 1.7 Å, and another search could end elsewhere.", "The crystals have begun to react or mix, and the values include that. These atoms have lost at least half of their shortest bonds to their own crystal, and are bonded to the other: 1 Au of AgAuF₄ (from F to C) and 3 F of AgAuF₄ (from Au to C).", "The dangling bonds' spins were started only in the collinear ways that the method names, on structures that were found without them. r²SCAN often favours magnetism too much, and the real face may have none.", "The bare face of C has 2 atoms with only two neighbours. Such an atom's two spins can lie parallel or paired at nearly the same energy, with quite different levels."], "why_null": "Values of bare_ionisation_energy_eV, bare_electron_affinity_eV, work_of_separation_J_per_m2 and interface_dipole_eV that aren't known to be sound are left out."}, "run_times": ["structure search with the learned potential PET-MAD and D3 (276 atoms): 1,359 s on 16 vCPUs (AMD EPYC).", "r²SCAN+rVV10 potentials and edges of a bulk crystal in our DFT code, 2 runs (2 to 12 atoms): 5 to 7 s each on 16 vCPUs (AMD EPYC).", "HSE06 band edges of a bulk crystal in our DFT code, 2 runs (2 to 12 atoms): 4 to 8 s each on 16 vCPUs (AMD EPYC).", "r²SCAN+rVV10 relaxation of a slab in our DFT code, 3 runs (96 to 276 atoms): 95 to 2,258 s each on 16 vCPUs (AMD EPYC).", "r²SCAN+rVV10 single point of a slab in our DFT code, 3 runs (96 to 276 atoms): 45 to 210 s each on 16 vCPUs (AMD EPYC, Intel Xeon).", "r²SCAN+rVV10 single point of a slab, from further starts of its spins, in our DFT code, 7 runs (180 to 276 atoms): 92 to 920 s each on 16 vCPUs (AMD EPYC, Intel Xeon).", "r²SCAN+rVV10 relaxation of a slab, from further starts of its spins, in our DFT code, 5 runs (180 to 276 atoms): 868 to 4,520 s each on 16 vCPUs (AMD EPYC, Intel Xeon).", "HSE06 band edges of AgAuF₄, at listed points and over the zone, in our DFT code (12 atoms): 14 s on 16 vCPUs (AMD EPYC).", "HSE06 band edges of C, at listed points and over the zone, in our DFT code (2 atoms): 6 s on 16 vCPUs (AMD EPYC)."]}